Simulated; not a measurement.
{"series": "Competing phases: perovskite YMO₃, stress-free", "what_changes": "M", "about": "These values are gathered from the members' own records, and the series may have further members that aren't given here. A pair of members is compared in the methods that have both. The methods disagree on it if two put it in opposite orders, each by more than any stated margin, and it's otherwise too close to tell if one is within that margin. Signs are counted likewise. A percentage is null where the mean size is within the margin. Agreement between methods doesn't show that they're right.", "quantities": [{"quantity": "the ilmenite-type phase's energy over the perovskite one's, in meV per formula unit", "methods_and_checks": ["DFT in VASP at 0 K, in small ordered cells, from structures that the learned potential PET-MAD proposed. Each functional has its own relaxations, but for HSE06, which is on the r²SCAN+rVV10 structures. For such cells it has no check against measurements."], "members": [{"member": "Al", "r²SCAN+rVV10": 1008.9, "PBEsol": 888.7, "LDA": 981.7, "HSE06": 886.6}, {"member": "Sc", "r²SCAN+rVV10": 271.7, "PBEsol": 216.2, "LDA": 272.3, "HSE06": 170.2}], "agreement": {"margin": 1.5, "all methods": {"on_each_member's_sign": {"agree": 2, "disagree": 0}, "on_each_pair's_order": {"agree": 1, "disagree": 0}}, "PBEsol against r²SCAN+rVV10": {"on_each_member's_sign": {"agree": 2, "disagree": 0}, "on_each_pair's_order": {"agree": 1, "disagree": 0}, "mean_difference": -87.8, "mean_absolute_difference_as_percent_of_the_mean_size": 13.7, "mean_absolute_difference_in_changes_between_members_as_percent_of_their_mean_size": 8.8}, "LDA against r²SCAN+rVV10": {"on_each_member's_sign": {"agree": 2, "disagree": 0}, "on_each_pair's_order": {"agree": 1, "disagree": 0}, "mean_difference": -13.3, "mean_absolute_difference_as_percent_of_the_mean_size": 2.2, "mean_absolute_difference_in_changes_between_members_as_percent_of_their_mean_size": 3.8}, "HSE06 against r²SCAN+rVV10": {"on_each_member's_sign": {"agree": 2, "disagree": 0}, "on_each_pair's_order": {"agree": 1, "disagree": 0}, "mean_difference": -112.0, "mean_absolute_difference_as_percent_of_the_mean_size": 17.5, "mean_absolute_difference_in_changes_between_members_as_percent_of_their_mean_size": 2.8}}}, {"quantity": "the 4H hexagonal phase's energy over the perovskite one's, in meV per formula unit", "methods_and_checks": ["DFT in VASP at 0 K, in small ordered cells, from structures that the learned potential PET-MAD proposed. Each functional has its own relaxations, but for HSE06, which is on the r²SCAN+rVV10 structures. For such cells it has no check against measurements."], "members": [{"member": "Al", "r²SCAN+rVV10": 578.9, "PBEsol": 534.9, "LDA": 605.8, "HSE06": 500.0}, {"member": "Sc", "note": "From some starts the learned potential relaxed the 4H hexagonal cell into another structure, which it put about 215 meV per formula unit lower, so that cell is probably only metastable.", "r²SCAN+rVV10": 498.0, "PBEsol": 432.9, "LDA": 501.4, "HSE06": 393.7}], "agreement": {"margin": 1.5, "all methods": {"on_each_member's_sign": {"agree": 2, "disagree": 0}, "on_each_pair's_order": {"agree": 1, "disagree": 0}}, "PBEsol against r²SCAN+rVV10": {"on_each_member's_sign": {"agree": 2, "disagree": 0}, "on_each_pair's_order": {"agree": 1, "disagree": 0}, "mean_difference": -54.6, "mean_absolute_difference_as_percent_of_the_mean_size": 10.1, "mean_absolute_difference_in_changes_between_members_as_percent_of_their_mean_size": 26.1}, "LDA against r²SCAN+rVV10": {"on_each_member's_sign": {"agree": 2, "disagree": 0}, "on_each_pair's_order": {"agree": 1, "disagree": 0}, "mean_difference": 15.1, "mean_absolute_difference_as_percent_of_the_mean_size": 2.8, "mean_absolute_difference_in_changes_between_members_as_percent_of_their_mean_size": 29.0}, "HSE06 against r²SCAN+rVV10": {"on_each_member's_sign": {"agree": 2, "disagree": 0}, "on_each_pair's_order": {"agree": 1, "disagree": 0}, "mean_difference": -91.6, "mean_absolute_difference_as_percent_of_the_mean_size": 17.0, "mean_absolute_difference_in_changes_between_members_as_percent_of_their_mean_size": 31.4}}}]}